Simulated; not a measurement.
{"series": "Reactions with HBr in the gas: protolysis, by its H–Br, at a precursor's EtCp", "what_changes": "the precursor, which may be a fragment of one or the product of its earlier exchanges, and may never have been made", "about": "These values are gathered from the members' own records, and the series may have further members that aren't given here. A pair of members is compared in the methods that have both. The methods disagree on it if two put it in opposite orders, each by more than any stated margin, and it's otherwise too close to tell if one is within that margin. Signs are counted likewise. A percentage is null where the mean size is within the margin. Agreement between methods doesn't show that they're right.", "quantities": [{"quantity": "the reaction's enthalpy at 298 K, in kJ/mol", "methods_and_checks": ["Single points in def2-TZVPD in PySCF, on ωB97X-D3(BJ) structures (or in a few cases ωB97X-V's) that the learned potential OrbMol-v2 proposed, with harmonic thermal terms. Each is one reaction of free molecules in the gas, which was listed by rule, and the pair may react faster in another way. Against measurements on small molecules, ωB97M-V missed three of our five marks. Its reaction enthalpies are off by 7 kJ/mol on average (8%) in 27 cases with no transition metal, which passed, and by 20 (24%) in 14 with one, which missed. Its 16 rates of abstraction are off threefold on average, which passed. Its 12 other rates are off twentyfold, and their changes between like cases by 106%, which missed. The worst are its only two of transition metals: Ti(NMe2)4 with NH3 is ten million times too slow, for no known reason, and Fe(CO)4 with H2, which changes spin, 20,000 times too fast. Its 20 activation energies are off by 7 kJ/mol (42%), which missed. In that order CCSD(T), which lacks that Ti case, is off by 6%, 16%, elevenfold, eightfold and 21%. Four more cases have no calculated rate. Nearly all the rates are of silanes and germanes, and none is of Mo, W, Ru, Rh or Ir, nor of an exchange between centres, a silylation, an addition to an oxo or a transfer of O."], "members": [{"member": "Rh(EtCp)(CO)2 + HBr → RhBr(CO)2 + EtCpH (EtCp is ethylcyclopentadienyl, C7H9)", "ωB97M-V": 82.1, "PW6B95-D3(BJ)": 81.8, "PBE0-D3(BJ)": 79.2, "r²SCAN-D4": 83.3}, {"member": "Rh(EtCp)(chd) + HBr → Rh(chd)Br + EtCpH (EtCp is ethylcyclopentadienyl, C7H9) (chd is 1,3-cyclohexadiene, C6H8)", "ωB97M-V": 73.4, "PW6B95-D3(BJ)": 69.3, "PBE0-D3(BJ)": 66.5, "r²SCAN-D4": 64.6}], "agreement": {"margin": 4.0, "all methods": {"on_each_member's_sign": {"agree": 2, "disagree": 0}, "on_each_pair's_order": {"agree": 1, "disagree": 0}}, "PW6B95-D3(BJ) against ωB97M-V": {"on_each_member's_sign": {"agree": 2, "disagree": 0}, "on_each_pair's_order": {"agree": 1, "disagree": 0}, "mean_difference": -2.2, "mean_absolute_difference_as_percent_of_the_mean_size": 2.8, "mean_absolute_difference_in_changes_between_members_as_percent_of_their_mean_size": 43.7}, "PBE0-D3(BJ) against ωB97M-V": {"on_each_member's_sign": {"agree": 2, "disagree": 0}, "on_each_pair's_order": {"agree": 1, "disagree": 0}, "mean_difference": -4.9, "mean_absolute_difference_as_percent_of_the_mean_size": 6.3, "mean_absolute_difference_in_changes_between_members_as_percent_of_their_mean_size": 46.0}, "r²SCAN-D4 against ωB97M-V": {"on_each_member's_sign": {"agree": 2, "disagree": 0}, "on_each_pair's_order": {"agree": 1, "disagree": 0}, "mean_difference": -3.8, "mean_absolute_difference_as_percent_of_the_mean_size": 6.4, "mean_absolute_difference_in_changes_between_members_as_percent_of_their_mean_size": 114.9}}}, {"quantity": "the enthalpy of the fastest path's highest saddle over the free reactants at 298 K, in kJ/mol", "methods_and_checks": ["Single points in def2-TZVPD in PySCF, on ωB97X-D3(BJ) structures (or in a few cases ωB97X-V's) that the learned potential OrbMol-v2 proposed, with harmonic thermal terms. Each is one reaction of free molecules in the gas, which was listed by rule, and the pair may react faster in another way. Against measurements on small molecules, ωB97M-V missed three of our five marks. Its reaction enthalpies are off by 7 kJ/mol on average (8%) in 27 cases with no transition metal, which passed, and by 20 (24%) in 14 with one, which missed. Its 16 rates of abstraction are off threefold on average, which passed. Its 12 other rates are off twentyfold, and their changes between like cases by 106%, which missed. The worst are its only two of transition metals: Ti(NMe2)4 with NH3 is ten million times too slow, for no known reason, and Fe(CO)4 with H2, which changes spin, 20,000 times too fast. Its 20 activation energies are off by 7 kJ/mol (42%), which missed. In that order CCSD(T), which lacks that Ti case, is off by 6%, 16%, elevenfold, eightfold and 21%. Four more cases have no calculated rate. Nearly all the rates are of silanes and germanes, and none is of Mo, W, Ru, Rh or Ir, nor of an exchange between centres, a silylation, an addition to an oxo or a transfer of O."], "members": [{"member": "Rh(EtCp)(CO)2 + HBr → RhBr(CO)2 + EtCpH (EtCp is ethylcyclopentadienyl, C7H9)", "ωB97M-V": 80.7, "PW6B95-D3(BJ)": 73.4, "PBE0-D3(BJ)": 64.0, "r²SCAN-D4": 58.5}, {"member": "Rh(EtCp)(chd) + HBr → Rh(chd)Br + EtCpH (EtCp is ethylcyclopentadienyl, C7H9) (chd is 1,3-cyclohexadiene, C6H8)", "ωB97M-V": 62.4, "PW6B95-D3(BJ)": 54.5, "PBE0-D3(BJ)": 44.7, "r²SCAN-D4": 36.8}], "agreement": {"margin": 4.0, "all methods": {"on_each_member's_sign": {"agree": 2, "disagree": 0}, "on_each_pair's_order": {"agree": 1, "disagree": 0}}, "PW6B95-D3(BJ) against ωB97M-V": {"on_each_member's_sign": {"agree": 2, "disagree": 0}, "on_each_pair's_order": {"agree": 1, "disagree": 0}, "mean_difference": -7.6, "mean_absolute_difference_as_percent_of_the_mean_size": 10.6, "mean_absolute_difference_in_changes_between_members_as_percent_of_their_mean_size": 3.3}, "PBE0-D3(BJ) against ωB97M-V": {"on_each_member's_sign": {"agree": 2, "disagree": 0}, "on_each_pair's_order": {"agree": 1, "disagree": 0}, "mean_difference": -17.2, "mean_absolute_difference_as_percent_of_the_mean_size": 24.0, "mean_absolute_difference_in_changes_between_members_as_percent_of_their_mean_size": 5.5}, "r²SCAN-D4 against ωB97M-V": {"on_each_member's_sign": {"agree": 2, "disagree": 0}, "on_each_pair's_order": {"agree": 1, "disagree": 0}, "mean_difference": -23.9, "mean_absolute_difference_as_percent_of_the_mean_size": 33.4, "mean_absolute_difference_in_changes_between_members_as_percent_of_their_mean_size": 18.6}}}]}